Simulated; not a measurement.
{"formula": "CdPd2(PO4)2", "space_group": "Fddd", "property": "Bader charges", "method": {"name": "r²SCAN, with Bader's analysis of the density", "program": "our DFT code", "known_error": "In our tests on over 100 crystals, our DFT code's and VASP's mean charges of an element differed by 0.01 e in the median, and by about 0.3 e at most, in perchlorates, where our DFT code's match a calculation with all the electrons."}, "notes": ["A Bader charge is not an oxidation state: in a salt it's usually smaller, and in an alloy it also counts how the atoms share the space.", "Our own script averages the atoms' charges, and gives any maximum of the density on a bond between two like atoms of a non-metal or metalloid to those atoms.", "The remaining notes are on the crystal's structure and ground state.", "The gap of an oxide of Zn, Cd, In or tetravalent Sn in r²SCAN is often half the real one."], "structure": {"origin_choice": 2, "cell": {"a": 6.956, "b": 11.494, "c": 15.643}, "sites": [["Cd", "8a", 0.125, 0.125, 0.125], ["Pd", "16d", 0.5, 0.5, 0.5], ["P", "16g", 0.125, 0.125, 0.329], ["O", "32h", 0.0514, 0.3754, 0.2305], ["O", "32h", 0.1162, 0.0145, 0.8646]], "relaxed_in": "r²SCAN", "starting_structure": "a guess, made by putting other elements into another crystal's structure, and relaxing or resizing it with learned potentials"}, "values": {"mean_charges_e": {"Cd": 1.47, "Pd": 1.02, "P": 3.86, "O": -1.41}, "mean_basin_volumes_Å3": {"Cd": 13.8, "Pd": 17.4, "P": 2.8, "O": 12.8}}, "ground_state": {"method": "r²SCAN", "program": "our DFT code", "energy_above_hull_meV_per_atom": 0, "magnetic_order": "none"}, "run_times": {"this_property": ["Our DFT code, r²SCAN single point with Bader charges (26 atoms, 135 k-points): 22 s on 16 vCPUs (Intel Xeon)."]}}